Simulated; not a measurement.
{"formula": "PtICl3", "space_group": "C2/m", "property": "Bader charges", "method": {"name": "r²SCAN+rVV10, with Bader's analysis of the density", "program": "our DFT code", "known_error": "In our tests on over 100 crystals, our DFT code's and VASP's mean charges of an element differed by 0.01 e in the median, and by about 0.3 e at most, in perchlorates, where our DFT code's match a calculation with all the electrons."}, "notes": ["Sites are numbered by element in the order of the structure's list, and are given only where an element's atoms differ by 0.05 e or more.", "A Bader charge is not an oxidation state: in a salt it's usually smaller, and in an alloy it also counts how the atoms share the space.", "Our own script averages the atoms' charges, and gives any maximum of the density on a bond between two like atoms of a non-metal or metalloid to those atoms.", "The values leave out spin–orbit coupling."], "caution": "The crystal's structure or ground state is in some doubt; see the notes after the results.", "values": {"mean_charges_e": {"Pt": 0.68, "I": 0.41, "Cl": -0.37}, "charges_of_unlike_sites_e": {"Cl1": -0.28, "Cl2": -0.41}, "mean_basin_volumes_Å3": {"Pt": 16.1, "I": 31.0, "Cl": 25.9}}, "structure": {"cell": {"a": 11.421, "b": 7.482, "c": 7.824, "beta": 131.66}, "sites": [["Pt", "4g", 0, 0.2411, 0], ["I", "4i", 0.2934, 0, 0.8023], ["Cl", "4i", 0.1887, 0, 0.1847], ["Cl", "8j", -0.0012, 0.2465, 0.7011]], "relaxed_in": "r²SCAN+rVV10", "starting_structure": "a guess, made by putting other elements into another crystal's structure, and relaxing or resizing it with learned potentials"}, "ground_state": {"method": "r²SCAN+rVV10", "program": "our DFT code", "energy_above_hull_meV_per_atom": 0, "magnetic_order": "none"}, "notes_on_the_results": {"notes": ["The remaining notes are on the crystal's structure and ground state.", "In our tests on compounds of Rh, Ir, Pd, Pt or Au with oxygen or a halogen, so narrow a gap in r²SCAN+rVV10 was typically 45 to 65% narrower than HSE06's, which may itself be too wide."]}, "run_times": {"this_property": ["Our DFT code, r²SCAN+rVV10 single point with Bader charges (10 atoms, 180 k-points): 18 s on 16 vCPUs (Intel Xeon)."]}}